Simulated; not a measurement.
{"formula": "Y5Mn2Bi", "space_group": "I4/mcm", "property": "orbital make-up of the electronic states", "method": {"name": "r²SCAN, with Löwdin's projections of the states", "program": "our DFT code", "known_error": "In our tests on 61 crystals, our DFT code and VASP agreed within 0.05 eV on a centre and 1 point on a share nine times in ten, but another choice of orbitals often changes a share by 10 to 60% of itself, and typically moves a centre by 0.1 eV, or by 0.3 for an early metal's d and 0.7 for a metal's p."}, "notes": ["Our DFT code projects the states on free atoms' orbitals, made orthogonal by Löwdin's method, and our own script averages over energy, so counts and shares are approximate.", "A shell's centre is the mean energy of the middle 80% of its filled states, over all its element's atoms, and its marks are the means around their 10% and 90% points. Its count includes its share of the bonds, so a formally empty shell has one too.", "Energies are from the Fermi level, and states are counted down to −12 eV, or −17 for Y 4d, Bi 6s and Bi 6p. A shell may have gaps between its marks, so its centre is a mean and needn't be a level. Weight in a distant band can pull a mark far out, and the centre too.", "Densities of states are of both spins, and are converged to about 5%, except beside narrow peaks and in dips. Those at the Fermi level are averaged over about 0.1 eV, so beside a steep edge they take in its tail.", "The rest of the states lies in shells that aren't named, such as most elements' outer s, or in no orbital, as between the atoms. Most metals' empty p shells aren't projected on, so their neighbours' counts and shares take in part of that weight.", "The d shell of Y is wide enough to take in part of the neighbours' states, so its weight in the filled states and at the Fermi level can be too high.", "These states are calculated without spin–orbit coupling, which would split Bi 6p.", "The remaining notes are on the crystal's structure and ground state.", "r²SCAN can give a metal moments that are too large, or that the real one lacks, and can choose the wrong order."], "caution": "The crystal's structure or ground state is in some doubt; see the notes after the results.", "values": {"filled_shells": {"Y 4d": {"electrons_per_atom": 2.2, "centre_eV": -1.27, "lower_mark_eV": -3.4, "upper_mark_eV": -0.2}, "Mn 3d": {"electrons_per_atom": 5.5, "centre_eV": -2.88, "lower_mark_eV": -3.4, "upper_mark_eV": -1.0}, "Bi 6s": {"electrons_per_atom": 1.6, "centre_eV": -11.19, "lower_mark_eV": -11.3, "upper_mark_eV": -10.1}, "Bi 6p": {"electrons_per_atom": 3.8, "centre_eV": -2.85, "lower_mark_eV": -4.0, "upper_mark_eV": -1.3}}, "states_at_the_fermi_level_per_eV_per_atom": 0.8, "mean_states_per_eV_per_atom_in_ranges_from_the_fermi_level": {"−1.5 to 0 eV": 0.92, "−0.3 to 0 eV": 1.21, "0 to 0.3 eV": 0.6, "0 to 1.5 eV": 0.93}, "shares_at_the_fermi_level_percent": {"Y 4d": 69, "Mn 3d": 12, "Bi 6p": 2, "the rest": 17}, "states_at_the_fermi_level_per_eV_per_atom_of_its_element": {"Y 4d": 0.88, "Mn 3d": 0.38, "Bi 6s": 0.009, "Bi 6p": 0.15}}, "structure": {"cell": {"a": 8.034, "c": 13.455}, "sites": [["Y", "4c", 0, 0, 0], ["Y", "16l", 0.1582, 0.6582, 0.1447], ["Mn", "8h", 0.3721, 0.8721, 0], ["Bi", "4a", 0, 0, 0.25]], "relaxed_in": "r²SCAN", "starting_structure": "a guess, made by putting other elements into another crystal's structure, and relaxing or resizing it with learned potentials"}, "ground_state": {"method": "r²SCAN", "program": "our DFT code", "energy_above_hull_meV_per_atom": 67, "magnetic_order": "antiferromagnetic", "kind_of_order_is_decided_in_this_method": false}, "notes_on_the_results": {"notes": ["Within 1.5 eV of the Fermi level the density of states, per eV and atom and averaged over about 0.1 eV, is highest (1.66) at −0.30 eV. It stays above half of that from −0.88 to −0.03 eV. Within 1.5 eV of the Fermi level it is lowest (0.36) at −1.05 eV.", "The remaining notes are on the crystal's structure and ground state.", "The magnetic order is undecided, since the lowest states are too close to rank with confidence.", "Against the structure on which the magnetic orders were first compared, the lowest one's relaxation strains the crystal by up to 3.4%."]}, "run_times": {"this_property": ["Our DFT code, r²SCAN single point with density of states (32 atoms, 75 k-points, 320-point k-mesh for the density of states, spin-polarised): 3.0 min on 16 vCPUs (AMD EPYC)."]}}